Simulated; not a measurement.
{"series": "Diffusion of Nb in place of Rh, with one Rh vacancy, along grain boundaries of RhAl (CsCl type)", "what_changes": "the boundary", "about": "These values are gathered from the members' own records, and the series may have further members that aren't given here. A pair of members is compared in the methods that have both. The methods disagree on it if two put it in opposite orders, each by more than any stated margin, and it's otherwise too close to tell if one is within that margin. Signs are counted likewise. A percentage is null where the mean size is within the margin. Agreement between methods doesn't show that they're right.", "quantities": [{"quantity": "migration barrier in the easiest direction, in eV", "methods_and_checks": ["r²SCAN forms and saddles in the DFT code, from a learned potential's search, with the other methods as single points on those structures, scaled to their own lattices. They're at 0 K, with one defect in a small periodic cell. Each migration barrier counts from the lowest state in its own cell, so a boundary that binds the mover can have a higher one than the crystal and still carry more. A migration barrier leaves out the cost of forming the defect. Antisites weren't sought beside a guest, while one of the host's own defects stands for any small group that was found with that atom less or more. Too few measurements could be compared to pass or fail our migration barriers in conducting compounds. The mean error of r²SCAN was 1.56 eV for 3 loosely measured activation energies of guests in films of TiN (205% of their size, with all of ours too high). Such measurements disagree widely, and a film may have open gaps between its grains."], "members": [{"member": "Σ3 (112)[1-10] symmetric tilt boundary", "r²SCAN": 3.74, "PBEsol": 3.65, "RPBE": 3.29}, {"member": "Σ5 (310)[001] symmetric tilt boundary", "r²SCAN": 1.82, "PBEsol": 1.74, "RPBE": 1.62}, {"member": "Σ3 (111)[1-10] symmetric tilt boundary", "note": "For Nb in place of Rh, with one Rh vacancy, at the boundary: its route along [1-10] passes a form with an atom on another element's site, and such routes weren't sought systematically.", "r²SCAN": 2.55, "PBEsol": 2.51, "RPBE": 2.18}], "agreement": {"margin": 0.05, "all methods": {"on_each_member's_sign": {"agree": 3, "disagree": 0}, "on_each_pair's_order": {"agree": 3, "disagree": 0}}, "PBEsol against r²SCAN": {"on_each_member's_sign": {"agree": 3, "disagree": 0}, "on_each_pair's_order": {"agree": 3, "disagree": 0}, "mean_difference": -0.07, "mean_absolute_difference_as_percent_of_the_mean_size": 2.6, "mean_absolute_difference_in_changes_between_members_as_percent_of_their_mean_size": 2.6}, "RPBE against r²SCAN": {"on_each_member's_sign": {"agree": 3, "disagree": 0}, "on_each_pair's_order": {"agree": 3, "disagree": 0}, "mean_difference": -0.34, "mean_absolute_difference_as_percent_of_the_mean_size": 12.6, "mean_absolute_difference_in_changes_between_members_as_percent_of_their_mean_size": 13.0}}}, {"quantity": "segregation energy of the lowest state, in eV (negative where it's bound)", "methods_and_checks": ["r²SCAN forms and saddles in the DFT code, from a learned potential's search, with the other methods as single points on those structures, scaled to their own lattices. They're at 0 K, with one defect in a small periodic cell. Each migration barrier counts from the lowest state in its own cell, so a boundary that binds the mover can have a higher one than the crystal and still carry more. A migration barrier leaves out the cost of forming the defect. Antisites weren't sought beside a guest, while one of the host's own defects stands for any small group that was found with that atom less or more. Too few measurements could be compared to pass or fail our migration barriers in conducting compounds. The mean error of r²SCAN was 1.56 eV for 3 loosely measured activation energies of guests in films of TiN (205% of their size, with all of ours too high). Such measurements disagree widely, and a film may have open gaps between its grains. The perfect crystal's energy, from which a segregation energy counts, is corrected to a cell of 432 sites, by r²SCAN's change there, in every method. "], "members": [{"member": "Σ3 (112)[1-10] symmetric tilt boundary", "note": "For Nb in place of Rh, with one Rh vacancy, in the perfect crystal: the final single point at its lowest form is magnetic, which lowers it by 0.11 eV in r²SCAN, and it wasn't relaxed in that state.", "r²SCAN": -0.91, "PBEsol": -0.91, "RPBE": -0.83}, {"member": "Σ5 (310)[001] symmetric tilt boundary", "note": "For Nb in place of Rh, with one Rh vacancy, in the perfect crystal: the final single point at its lowest form is magnetic, which lowers it by 0.11 eV in r²SCAN, and it wasn't relaxed in that state.", "r²SCAN": -1.79, "PBEsol": -1.75, "RPBE": -1.61}, {"member": "Σ3 (111)[1-10] symmetric tilt boundary", "note": "For Nb in place of Rh, with one Rh vacancy, at the boundary: its route along [1-10] passes a form with an atom on another element's site, and such routes weren't sought systematically. For Nb in place of Rh, with one Rh vacancy, in the perfect crystal: the final single point at its lowest form is magnetic, which lowers it by 0.11 eV in r²SCAN, and it wasn't relaxed in that state.", "r²SCAN": -1.46, "PBEsol": -1.57, "RPBE": -1.25}], "agreement": {"margin": 0.05, "all methods": {"on_each_member's_sign": {"agree": 3, "disagree": 0}, "on_each_pair's_order": {"agree": 3, "disagree": 0}}, "PBEsol against r²SCAN": {"on_each_member's_sign": {"agree": 3, "disagree": 0}, "on_each_pair's_order": {"agree": 3, "disagree": 0}, "mean_difference": -0.0233, "mean_absolute_difference_as_percent_of_the_mean_size": 3.6, "mean_absolute_difference_in_changes_between_members_as_percent_of_their_mean_size": 17.0}, "RPBE against r²SCAN": {"on_each_member's_sign": {"agree": 3, "disagree": 0}, "on_each_pair's_order": {"agree": 3, "disagree": 0}, "mean_difference": 0.157, "mean_absolute_difference_as_percent_of_the_mean_size": 11.3, "mean_absolute_difference_in_changes_between_members_as_percent_of_their_mean_size": 14.8}}}, {"quantity": "migration barrier in the easiest direction less the perfect crystal's, in eV", "methods_and_checks": ["r²SCAN forms and saddles in the DFT code, from a learned potential's search, with the other methods as single points on those structures, scaled to their own lattices. They're at 0 K, with one defect in a small periodic cell. Each migration barrier counts from the lowest state in its own cell, so a boundary that binds the mover can have a higher one than the crystal and still carry more. A migration barrier leaves out the cost of forming the defect. Antisites weren't sought beside a guest, while one of the host's own defects stands for any small group that was found with that atom less or more. Too few measurements could be compared to pass or fail our migration barriers in conducting compounds. The mean error of r²SCAN was 1.56 eV for 3 loosely measured activation energies of guests in films of TiN (205% of their size, with all of ours too high). Such measurements disagree widely, and a film may have open gaps between its grains."], "members": [{"member": "Σ3 (112)[1-10] symmetric tilt boundary", "note": "For Nb in place of Rh, with one Rh vacancy, in the perfect crystal: the final single point at its lowest form is magnetic, which lowers it by 0.11 eV in r²SCAN, and it wasn't relaxed in that state.", "r²SCAN": 0.01, "PBEsol": 0.1, "RPBE": 0.09}, {"member": "Σ5 (310)[001] symmetric tilt boundary", "note": "For Nb in place of Rh, with one Rh vacancy, in the perfect crystal: the final single point at its lowest form is magnetic, which lowers it by 0.11 eV in r²SCAN, and it wasn't relaxed in that state.", "r²SCAN": -1.91, "PBEsol": -1.81, "RPBE": -1.59}, {"member": "Σ3 (111)[1-10] symmetric tilt boundary", "note": "For Nb in place of Rh, with one Rh vacancy, at the boundary: its route along [1-10] passes a form with an atom on another element's site, and such routes weren't sought systematically. For Nb in place of Rh, with one Rh vacancy, in the perfect crystal: the final single point at its lowest form is magnetic, which lowers it by 0.11 eV in r²SCAN, and it wasn't relaxed in that state.", "r²SCAN": -1.18, "PBEsol": -1.04, "RPBE": -1.03}], "agreement": {"margin": 0.05, "all methods": {"on_each_member's_sign": {"agree": 2, "disagree": 0, "too_close_to_tell": 1}, "on_each_pair's_order": {"agree": 3, "disagree": 0}}, "PBEsol against r²SCAN": {"on_each_member's_sign": {"agree": 2, "disagree": 0, "too_close_to_tell": 1}, "on_each_pair's_order": {"agree": 3, "disagree": 0}, "mean_difference": 0.11, "mean_absolute_difference_as_percent_of_the_mean_size": 10.6, "mean_absolute_difference_in_changes_between_members_as_percent_of_their_mean_size": 2.6}, "RPBE against r²SCAN": {"on_each_member's_sign": {"agree": 2, "disagree": 0, "too_close_to_tell": 1}, "on_each_pair's_order": {"agree": 3, "disagree": 0}, "mean_difference": 0.183, "mean_absolute_difference_as_percent_of_the_mean_size": 17.7, "mean_absolute_difference_in_changes_between_members_as_percent_of_their_mean_size": 12.5}}}, {"quantity": "activation energy of that mover's dilute flux in the easiest direction less the perfect crystal's, in eV (with the segregation energy counted)", "methods_and_checks": ["r²SCAN forms and saddles in the DFT code, from a learned potential's search, with the other methods as single points on those structures, scaled to their own lattices. They're at 0 K, with one defect in a small periodic cell. Each migration barrier counts from the lowest state in its own cell, so a boundary that binds the mover can have a higher one than the crystal and still carry more. A migration barrier leaves out the cost of forming the defect. Antisites weren't sought beside a guest, while one of the host's own defects stands for any small group that was found with that atom less or more. Too few measurements could be compared to pass or fail our migration barriers in conducting compounds. The mean error of r²SCAN was 1.56 eV for 3 loosely measured activation energies of guests in films of TiN (205% of their size, with all of ours too high). Such measurements disagree widely, and a film may have open gaps between its grains. The perfect crystal's energy, from which a segregation energy counts, is corrected to a cell of 432 sites, by r²SCAN's change there, in every method. "], "members": [{"member": "Σ3 (112)[1-10] symmetric tilt boundary", "note": "For Nb in place of Rh, with one Rh vacancy, in the perfect crystal: the final single point at its lowest form is magnetic, which lowers it by 0.11 eV in r²SCAN, and it wasn't relaxed in that state.", "r²SCAN": -0.9, "PBEsol": -0.81, "RPBE": -0.74}, {"member": "Σ5 (310)[001] symmetric tilt boundary", "note": "For Nb in place of Rh, with one Rh vacancy, in the perfect crystal: the final single point at its lowest form is magnetic, which lowers it by 0.11 eV in r²SCAN, and it wasn't relaxed in that state.", "r²SCAN": -3.7, "PBEsol": -3.56, "RPBE": -3.2}, {"member": "Σ3 (111)[1-10] symmetric tilt boundary", "note": "For Nb in place of Rh, with one Rh vacancy, at the boundary: its route along [1-10] passes a form with an atom on another element's site, and such routes weren't sought systematically. For Nb in place of Rh, with one Rh vacancy, in the perfect crystal: the final single point at its lowest form is magnetic, which lowers it by 0.11 eV in r²SCAN, and it wasn't relaxed in that state.", "r²SCAN": -2.64, "PBEsol": -2.61, "RPBE": -2.28}], "agreement": {"margin": 0.05, "all methods": {"on_each_member's_sign": {"agree": 3, "disagree": 0}, "on_each_pair's_order": {"agree": 3, "disagree": 0}}, "PBEsol against r²SCAN": {"on_each_member's_sign": {"agree": 3, "disagree": 0}, "on_each_pair's_order": {"agree": 3, "disagree": 0}, "mean_difference": 0.0867, "mean_absolute_difference_as_percent_of_the_mean_size": 3.6, "mean_absolute_difference_in_changes_between_members_as_percent_of_their_mean_size": 3.9}, "RPBE against r²SCAN": {"on_each_member's_sign": {"agree": 3, "disagree": 0}, "on_each_pair's_order": {"agree": 3, "disagree": 0}, "mean_difference": 0.34, "mean_absolute_difference_as_percent_of_the_mean_size": 14.1, "mean_absolute_difference_in_changes_between_members_as_percent_of_their_mean_size": 12.1}}}]}